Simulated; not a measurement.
{"reaction": "TiCl4 + SiH(CH3)3 → TiHCl3 + SiCl(CH3)3", "what": "Exchange of ligands in the gas: Cl on Ti changes places with H on the Si of SiH(CH3)3.", "about": "One reaction of two uncharged molecules in the gas. The first is a precursor for atomic layer or chemical vapour deposition, a fragment of one or the product of its earlier exchanges, and the other a co-reactant, etchant, by-product or radical that it may meet. Such reactions run where doses overlap, and are only analogues of those on a surface. The reaction was listed by rule, so the same pair may react faster in another way, and its molecules may never have been made. Each is taken as a monomer, though some, such as BH3 and many of Al's, dimerise. Formulas show which atoms are joined, and no multiple bonds.", "method": {"program": "PySCF 2.15.1, in Gaussian basis sets with density fitting. Elements beyond Kr have scalar-relativistic core potentials, and lighter ones no relativity.", "search": "The learned potential OrbMol-v2 searched each molecule's shapes, conformers and spins. It sought the path from random guesses with the bonds half made, and by drawing the free molecules together, and followed each saddle down on both sides. Isomers of one complex are taken to interconvert freely.", "structures": "The lowest few forms of each molecule and the lowest path's saddles were relaxed in ωB97X-D3(BJ), in def2-TZVP with def2-SVP on C and H. So were that path's intermediates, and the reactants' complex and the deepest one where the potential binds them by over 34 kJ/mol, in one whole spin. That functional also gave the harmonic vibrations (by finite differences), the dipoles, the Mayer bond orders and the Hirshfeld charges, whose free atoms are spherical, spin-restricted Hartree–Fock ones.", "energies": "Single points on those structures in def2-TZVPD, with no counterpoise correction. ωB97M-V is the main method, and each molecule has the spin that is lowest in it. Open shells are unrestricted, and so is a singlet saddle, pair's complex or molecule with a partly filled d shell, where ωB97X-D3(BJ) finds that lower. Those states were tested for stability only in that functional, from which the others start. The d⁰ molecules of Cr, Ru and Os were tested too, unless a doubt says otherwise, but are taken as open shells only where all four functionals prefer that by 8 kJ/mol or more, since exact exchange favours it. Other singlet molecules are restricted and untested. r²SCAN has no exact exchange, and usually puts barriers too low. Spin–orbit coupling is left out, but for the levels of free O, OH and halogen atoms, which are from separate first-order PBE0 runs in our DFT code.", "CCSD(T)": "On restricted Hartree–Fock orbitals with a frozen core, in def2-TZVPP, plus MP2's change on going to def2-QZVPP. It isn't extrapolated to a complete basis. Transition metals' outer s and p shells, and the d shells of Ga to Br and In to I, are correlated in these valence bases with no counterpoise correction, which overbinds their saddles and complexes (by up to 26 kJ/mol, or 39%, in a few tests in MP2).", "thermal_terms": "Ideal gases at 1 bar, of rigid rotors with unscaled harmonic vibrations, each in one conformer. The entropy of modes under about 100 cm⁻¹ is damped by Grimme's formula. All the methods share these terms.", "rates": "Transition-state theory from the free reactants over each saddle, with Eckart's tunnelling. That is in series with their meeting, as hard spheres 5 Å across, and with the products' parting, by detailed balance with such a meeting (or for a single product, with its falling apart at kT/h). They're forward rates, in the limit of high pressure, with any complex in a steady state. An error of 10 kJ/mol changes one eightfold at 300 °C. The shared entropies' error can be tenfold too, and isn't in the spread."}, "known_errors": ["Against measurements on small molecules, ωB97M-V missed three of our five marks. Its reaction enthalpies are off by 7 kJ/mol on average (8%) in 27 cases with no transition metal, which passed, and by 20 (24%) in 14 with one, which missed. Its 16 rates of abstraction are off threefold on average, which passed. Its 12 other rates are off twentyfold, and their changes between like cases by 106%, which missed. The worst are its only two of transition metals: Ti(NMe2)4 with NH3 is ten million times too slow, for no known reason, and Fe(CO)4 with H2, which changes spin, 20,000 times too fast. Its 20 activation energies are off by 7 kJ/mol (42%), which missed. In that order CCSD(T), which lacks that Ti case, is off by 6%, 16%, elevenfold, eightfold and 21%. Four more cases have no calculated rate. Nearly all the rates are of silanes and germanes, and none is of Mo, W, Ru, Rh or Ir, nor of an exchange between centres, a silylation, an addition to an oxo or a transfer of O.", "In 47 random cases with a rate, most of them small, a separate search from other random starts gave one over ten times higher in 1 (2%), by 300,000 times, and over ten times lower in 2.", "DFT refines only the potential's lowest saddle for a stage, unless that fails. "], "molecules": {"TiCl4": {"spin": "singlet", "reacting_bonds": ["Ti–Cl 2.16 Å, order 1.20"], "dipole_D": 0.0, "symmetry_number": 12}, "SiH(CH3)3": {"spin": "singlet", "reacting_bonds": ["Si–H 1.49 Å, order 0.94"], "charges_e": ["Si +0.36"], "dipole_D": 0.64, "symmetry_number": 3}, "TiHCl3": {"spin": "singlet", "reacting_bonds": ["Ti–H 1.65 Å, order 0.97"], "dipole_D": 0.0, "symmetry_number": 3}, "SiCl(CH3)3": {"spin": "singlet", "reacting_bonds": ["Si–Cl 2.08 Å, order 1.09"], "charges_e": ["Si +0.39"], "dipole_D": 2.32, "symmetry_number": 3}}, "reaction_enthalpy_at_298_K_kJ_mol": {"ωB97M-V": 44.3, "PW6B95-D3(BJ)": 59.8, "PBE0-D3(BJ)": 59.7, "r²SCAN-D4": 70.4, "CCSD(T)": 60.5, "range": "26.1 kJ/mol, 44% of their mean size", "signs": "agree"}, "of_which_zero_point_kJ_mol": -4.0, "reaction_entropy_at_298_K_J_mol_K": 15.6, "ωB97M-V_reaction_free_energy_at_1_bar_kJ_mol": {"100 °C": 38.5, "200 °C": 36.7, "300 °C": 34.9, "400 °C": 33.1}, "paths": [{"whole_spin": "singlet", "tries": 128, "path": "The lowest found. A lower one may exist.", "stages": [{"saddle_between": "the reactants' complex and the products' complex, by descents on the potential, whose saddle is like this one", "imaginary_mode_cm-1": "173i", "enthalpy_over_the_free_reactants_at_298_K_kJ_mol": {"ωB97M-V": 97.6, "PW6B95-D3(BJ)": 92.8, "PBE0-D3(BJ)": 88.6, "r²SCAN-D4": 96.8, "CCSD(T)": 101.1, "range": "12.5 kJ/mol, 13% of their mean size", "signs": "agree"}, "of_which_zero_point_kJ_mol": 2.7, "entropy_at_298_K_J_mol_K": -157.1, "parting": ["Ti–Cl 2.34 Å, order 0.74", "Si–H 1.70 Å, order 0.35"], "forming": ["Ti–H 1.74 Å, order 0.56", "Si–Cl 2.44 Å, order 0.49"], "other_bonds_between_the_two": ["Ti–Si 3.18 Å, order 0.18"], "charge_on_the_first_reactants_atoms_e": -0.09, "structure_Å": "Ti 0.00 0.00 0.00; Cl -1.78 0.90 -0.95; Cl -0.68 -2.08 -0.83; Cl 1.69 1.01 -0.91; Cl -0.22 0.46 2.11; C 3.02 -2.44 -0.38; H 2.92 -2.06 -1.41; H 3.51 -1.66 0.22; H 3.65 -3.34 -0.41; Si 1.33 -2.87 0.30; H 1.16 -1.19 0.52; C 0.92 -4.54 -0.44; H 0.94 -4.53 -1.54; H 1.68 -5.26 -0.09; H -0.07 -4.90 -0.12; C 1.12 -3.03 2.14; H 1.65 -2.24 2.69; H 0.05 -2.97 2.40; H 1.49 -4.02 2.47"}]}], "rates": {"°C": [100, 200, 300, 400], "log10_rate_constant_cm3_per_molecule_and_s": {"ωB97M-V": [-28.4, -25.4, -23.5, -22.1], "PW6B95-D3(BJ)": [-27.7, -24.9, -23.1, -21.7], "PBE0-D3(BJ)": [-27.1, -24.4, -22.7, -21.4], "r²SCAN-D4": [-28.3, -25.4, -23.4, -22.0], "CCSD(T)": [-28.9, -25.8, -23.8, -22.4], "range": [1.8, 1.4, 1.1, 1.0]}, "ωB97M-V_log10_chance_per_collision": [-18.9, -16.0, -14.1, -12.7], "ωB97M-V_limited_at_300_°C_by": "a saddle", "ωB97M-V_tunnelling_factor_at_the_highest_saddle": [1.0, 1.0, 1.0, 1.0]}, "run_times": ["search over shapes, conformers and spins, with the learned potential OrbMol-v2, 4 runs (5 to 14 atoms): 17 to 32 s each on 4 vCPUs (AMD EPYC, Intel Xeon).", "ωB97X-D3(BJ) relaxations and vibrations, and single points in four functionals, in PySCF, 3 runs (5 to 14 atoms): 83 to 279 s each on 8 vCPUs (AMD EPYC, Intel Xeon).", "ωB97X-D3(BJ) relaxations and vibrations, and single points in four functionals, in PySCF (14 atoms): 213 s on 4 vCPUs (AMD EPYC).", "search for a reaction's path, with the learned potential OrbMol-v2, 2 runs (19 atoms): 422 to 439 s each on 16 vCPUs (AMD EPYC, Intel Xeon).", "ωB97X-D3(BJ) saddle search and vibrations, and single points in four functionals, in PySCF (19 atoms): 1,281 s on 16 vCPUs (AMD EPYC).", "CCSD(T) in a triple-zeta basis, and MP2 in that and a quadruple-zeta one, in PySCF (19 atoms): 10,929 s on 32 vCPUs (Intel Xeon).", "CCSD(T) in a triple-zeta basis, and MP2 in that and a quadruple-zeta one, in PySCF, 3 runs (5 to 14 atoms): 206 to 525 s each on 8 vCPUs (AMD EPYC, Intel Xeon).", "CCSD(T) in a triple-zeta basis, and MP2 in that and a quadruple-zeta one, in PySCF (14 atoms): 504 s on 16 vCPUs (AMD EPYC)."]}